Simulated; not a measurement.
{"material": "Im-3m Fe(111) on P6₃mc CdS(10-10)", "family": "metals on semiconductors and insulators", "design": {"substrate": "CdS", "film": "Fe", "fit": 1}, "method": "One abrupt interface between two stoichiometric slabs in vacuum, at 0 K, with the film strained to the substrate. Indices are on the axes of each space group's standard setting. Each crystal was relaxed beforehand in r²SCAN+rVV10 in VASP. The learned potential PET-MAD ranked its faces and endings, and with D3 chose the arrangement, and but for magnetic metals and some other magnets set the film's thinning and inner displacements and each slab's far face, which DFT holds as they are. r²SCAN+rVV10 in our DFT code (PAW, 480 eV, dipole correction) relaxed up to 6 Å on each side of the interface, and the same atoms of each slab alone, for up to three pairs of endings. The values are those of the pair with the highest work of separation less the cost of its two cuts, which is the potential's less what the bare slabs gain in DFT. Band edges are those of the unstrained bulk crystals in HSE06, plus any spin–orbit shift from r²SCAN in VASP, lined up by the atoms' potentials in each slab's middle, and followed to the interface along any field there.", "check_against_measurements": {"summary": "The barriers were compared with published measurements on 249 pairs, whatever face was measured and with a pair's two barriers related by its measured gap, and were 0.45 eV off for electrons and 0.53 for holes (root mean square), with the largest misses on wide gaps. Their differences between two substrates under one metal beat predicting none, though for electrons only narrowly without the gaps of over 5 eV, but those between two metals on one substrate didn't: they were 0.44 eV off against 0.38, though 70% of those measured at 0.2 eV or more had the right sign. The works were compared with those of 62 pairs, mostly from liquid drops on ceramics or glass and then raised by 28% (the median by which the solid metals' calculated surface energies exceed their liquids' measured surface tensions), and were 0.76 J/m² too high on average, most of all on nitrides, SiC and diamond, and their differences were worse than predicting none (1.04 against 0.54 J/m²). The dipole is unchecked. Where two metals' barriers were calculated to differ by 0.65 eV or more, the measured difference was typically a third of that, so a ranking of metals is the calculation's, and may not hold in real contacts. The 25 electron barriers that were calculated at 0.6 eV or less, with 1.5 eV or more for holes, were 0.5 eV too low on average. About a fifth of the library was added after this comparison: most of its magnets, ordered alloys and semimetals, every crystal of over 24 atoms, and those with Pr, Nd or a noble gas. Eleven electron barriers with those metals, seven of them Cr's, were then 0.77 eV off, or 0.43 without Cr on BN, which was 2.2 eV too low. Three more were stopped unfinished.", "properties": {"electron barrier": {"bar": "missed, with an error in a change of substrate of 0.63 eV, against a bar of 0.40 and 1.31 for predicting no change", "least_change_taken_as_resolved": "0.65 eV"}, "hole barrier": {"bar": "missed, with an error in a change of substrate of 0.80 eV, against a bar of 0.40 and 1.71 for predicting no change", "least_change_taken_as_resolved": "0.8 eV"}}, "failed": {"a barrier's change between two metals on one substrate": "an error of 0.44 eV, against a bar of 0.40 and 0.38 for predicting no change", "work of separation": "an error in a change of 1.04 J/m², against a bar of 0.45 and 0.54 for predicting no change"}}, "known_limit": "Against measurements of liquid metals on crystals with a gap, this method's works of separation did worse than predicting no change. They are those of ideal, clean faces, and can be many times the measured ones, above all on diamond, SiC and nitrides.", "warnings": ["Nothing tests how far the two crystals would react in time, or whether this interface could be grown. Other faces, endings or oxygen contents can give very different values."], "caution": "Some of these results are doubtful; see the notes after them.", "substrate": {"formula": "CdS", "space_group": "P6_3mc", "lattice_lengths_A": [4.149, 4.149, 6.761], "face": "(10-10)", "cells_in_the_ending": 1, "outer_planes_before_relaxing": "CdS, CdS at 1.2 Å", "on_the_relaxed_bare_face": "each element's outermost atom lies at a depth of 0.0 Å for S and 0.8 Å for Cd", "hse06_gap_eV": 2.19, "r2scan_rvv10_gap_without_spin_orbit_coupling_eV": 1.59, "spin_orbit_coupling_included": true, "bare_ionisation_energy_eV": 6.74, "bare_electron_affinity_eV": 4.55}, "film": {"formula": "Fe", "space_group": "Im-3m", "lattice_lengths_A": [2.855, 2.855, 2.855], "face": "(111)", "cells_in_the_ending": 1, "outer_planes_before_relaxing": "Fe, Fe at 0.8 Å, Fe at 1.6 Å, Fe at 2.5 Å", "note": "The lattice lengths are the unstrained crystal's, and the bare levels the strained film's.", "bare_work_function_eV": 3.86}, "fit": "2 cells of Fe(111) on 1 of CdS(10-10), with [10-1] along [1-210], in 28.1 Å² and 52 atoms; the film is strained by +2.8% and −3.3% in the plane and +0.3% along its normal", "values": {"electron_barrier_eV": 0.29, "hole_barrier_eV": 1.9, "work_of_separation_J_per_m2": 1.95, "shortest_distance_across_A": 2.23, "interface_dipole_eV": -0.98}, "standard_errors": {"electron_barrier_eV": 0.2, "hole_barrier_eV": 0.2, "interface_dipole_eV": 0.2}, "definitions": {"electron_barrier_eV": "The substrate's conduction edge less the Fermi level.", "hole_barrier_eV": "The Fermi level less the substrate's valence edge.", "work_of_separation_J_per_m2": "The energy to part the interface into two relaxed slabs, with the film still strained.", "shortest_distance_across_A": "The shortest distance between an atom of the substrate and one of the film.", "interface_dipole_eV": "How far joining raises the film's levels against the substrate's, from where a common vacuum level puts them.", "standard_errors": "Rough allowances for tied endings, a field in a slab, charge in r²SCAN's bands or a semimetal's gap on the k-mesh. They aren't statistical, and leave out the method's own error."}, "search": ["the learned potential PET-MAD, with D3's dispersion, relaxed 32 placings, and has a work of separation of 2.39 J/m² for this one", "CdS ends, before relaxing and in one cell of its face, in CdS, CdS at 1.2 Å", "the potential has no spin, and was given Cr in place of Fe", "in the search, ferromagnetic Fe kept its bulk's structure throughout"], "other_endings": [], "bonding": "shortest distance across 2.23 Å (Fe–S, the film's atom first); contacts within 1.17 times their covalent radii and 0.7 Å of both atoms' shortest: Fe–S 17.8 per nm² at 2.23–2.48 Å, Fe–Cd 32.1 per nm² at 2.62–3.07 Å", "structure": {"cell_A": [[4.149, 0.0, 0.0], [0.0, 6.761, 0.0], [0.0, 0.0, 44.8]], "symbols": "Cd S Cd S Cd S Cd S Cd S Cd S Cd S Cd S Cd S Cd S Cd S Cd S Fe Fe Fe Fe Fe Fe Fe Fe Fe Fe Fe Fe Fe Fe Fe Fe Fe Fe Fe Fe Fe Fe Fe Fe Fe Fe Fe Fe", "substrate_atoms": 24, "positions_from_the_learned_potential_A": [[2.08, 6.3, 7.63], [2.07, 4.02, 6.88], [0.0, 3.36, 8.12], [0.0, 0.77, 8.27], [0.0, 6.71, 10.69], [0.0, 4.18, 10.59], [2.07, 3.38, 11.81], [2.07, 0.84, 11.81], [2.07, 0.0, 14.21], [2.07, 4.22, 14.21], [0.0, 3.38, 15.41], [0.0, 0.84, 15.41], [4.15, 0.0, 17.8], [4.15, 4.22, 17.8], [2.07, 3.38, 19.0], [2.07, 0.84, 19.0], [2.07, 0.0, 21.39], [2.07, 4.22, 21.39], [4.15, 3.27, 22.43], [0.0, 0.79, 22.66], [0.01, 0.56, 25.19], [0.0, 4.41, 24.7], [2.08, 5.24, 25.77], [2.08, 2.27, 25.8], [0.01, 6.25, 37.92], [0.01, 4.0, 37.09], [2.09, 5.13, 36.27], [0.01, 6.25, 35.44], [0.01, 4.0, 34.61], [2.09, 5.13, 33.79], [0.01, 6.25, 32.96], [0.01, 4.0, 32.13], [2.09, 5.13, 31.31], [0.01, 6.25, 30.48], [0.01, 4.0, 29.65], [2.09, 5.13, 28.83], [0.01, 6.25, 28.0], [0.01, 4.0, 27.17], [2.09, 2.87, 37.92], [2.09, 0.62, 37.09], [0.01, 1.75, 36.27], [2.09, 2.87, 35.44], [2.09, 0.62, 34.61], [0.01, 1.75, 33.79], [2.09, 2.87, 32.96], [2.09, 0.62, 32.13], [0.01, 1.75, 31.31], [2.09, 2.87, 30.48], [2.09, 0.62, 29.65], [0.01, 1.75, 28.83], [2.09, 2.87, 28.0], [2.09, 0.62, 27.17]], "relaxed_positions_A": [[2.08, 6.3, 7.63], [2.07, 4.02, 6.88], [0.0, 3.36, 8.12], [0.0, 0.77, 8.27], [0.0, 6.71, 10.69], [0.0, 4.18, 10.59], [2.07, 3.38, 11.81], [2.07, 0.84, 11.81], [2.07, 0.0, 14.21], [2.07, 4.22, 14.21], [0.0, 3.38, 15.41], [0.0, 0.84, 15.41], [4.15, 0.0, 17.8], [4.15, 4.22, 17.8], [2.07, 3.38, 19.0], [2.07, 0.84, 19.0], [2.07, 0.0, 21.39], [2.07, 4.22, 21.39], [4.15, 3.31, 22.49], [0.0, 0.83, 22.65], [0.01, 0.41, 25.2], [0.01, 4.55, 24.7], [2.08, 5.05, 26.13], [2.08, 2.2, 25.73], [0.01, 6.34, 37.9], [0.01, 4.09, 37.07], [2.08, 5.21, 36.24], [0.01, 6.34, 35.42], [0.01, 4.09, 34.59], [2.08, 5.21, 33.76], [0.01, 6.34, 32.94], [0.01, 4.05, 32.1], [2.08, 5.14, 31.3], [0.01, 6.23, 30.43], [0.01, 3.94, 29.54], [2.08, 5.12, 28.82], [0.01, 6.14, 27.93], [0.01, 3.09, 26.7], [2.08, 2.96, 37.9], [2.08, 0.71, 37.07], [0.01, 1.83, 36.24], [2.08, 2.96, 35.42], [2.08, 0.71, 34.59], [0.01, 1.83, 33.76], [2.08, 2.96, 32.94], [2.08, 0.66, 32.13], [0.01, 1.76, 31.29], [2.08, 2.89, 30.47], [2.08, 0.6, 29.68], [0.01, 1.64, 28.81], [2.08, 2.88, 28.03], [2.08, 0.64, 27.31]], "largest_force_eV_per_A": 0.075}, "notes_on_the_results": {"warnings": ["The Fermi level has reached r²SCAN's own conduction band, whose carriers hold it back, so the barriers are less sure. The edges are read just behind the relaxed atoms.", "The joined cell has rearranged, moving an atom of Cd in CdS by 1.7 Å, and another search could end elsewhere."]}, "run_times": ["structure search with the learned potential PET-MAD and D3 (52 atoms): 70 s on 16 vCPUs (Intel Xeon).", "r²SCAN+rVV10 potentials and edges of a bulk crystal in our DFT code (4 atoms): 5 s on 16 vCPUs (Intel Xeon).", "HSE06 band edges of a bulk crystal in our DFT code (4 atoms): 23 s on 16 vCPUs (Intel Xeon).", "r²SCAN+rVV10 relaxation of a slab in our DFT code, 4 runs (24 to 52 atoms): 22 to 1,202 s each on 16 vCPUs (AMD EPYC, Intel Xeon).", "r²SCAN+rVV10 single point of a slab in our DFT code, 3 runs (24 to 52 atoms): 39 to 1,126 s each on 16 vCPUs (Intel Xeon)."]}